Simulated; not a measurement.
{"formula": "Ba3Ru(CN)3", "space_group": "P6_3/m", "property": "Bader charges", "method": {"name": "r²SCAN, with Bader's analysis of the density", "program": "our DFT code", "known_error": "In our tests on over 100 crystals, our DFT code's and VASP's mean charges of an element differed by 0.01 e in the median, and by about 0.3 e at most, in perchlorates, where our DFT code's match a calculation with all the electrons."}, "notes": ["A Bader charge is not an oxidation state: in a salt it's usually smaller, and in an alloy it also counts how the atoms share the space.", "Our own script averages the atoms' charges, and gives any maximum of the density on a bond between two like atoms of a non-metal or metalloid to those atoms.", "Electrons between the atoms, as in an electride, count as an atom's unless the density has a maximum there."], "structure": {"cell": {"a": 9.286, "c": 5.777}, "sites": [["Ba", "6h", 0.3827, 0.0745, 0.25], ["Ru", "2c", "1/3", "2/3", 0.25], ["C", "6h", 0.1455, 0.697, 0.25], ["N", "6h", 0.0234, 0.716, 0.25]], "relaxed_in": "r²SCAN", "starting_structure": "a guess, made by putting other elements into another crystal's structure, and relaxing or resizing it with learned potentials"}, "values": {"mean_charges_e": {"Ba": 1.45, "Ru": -0.11, "C": 0.24, "N": -1.65}, "mean_basin_volumes_Å3": {"Ba": 28.1, "Ru": 27.7, "C": 11.1, "N": 20.9}}, "ground_state": {"method": "r²SCAN", "program": "our DFT code", "energy_above_hull_meV_per_atom": 0, "magnetic_order": "none"}, "notes_on_the_results": {"notes": ["The basins leave out 4% of the cell, where the density is under 0.001 electrons per bohr³."]}, "run_times": {"this_property": ["Our DFT code, r²SCAN single point with Bader charges (20 atoms, 243 k-points): 15 s on 16 vCPUs (AMD EPYC)."]}}